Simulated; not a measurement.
{"material": "Fm-3m YSb(100) on R-3c TeO₃(12-32)", "family": "metals on semiconductors and insulators", "design": {"substrate": "TeO3", "film": "YSb", "fit": 1}, "method": "One abrupt interface between two stoichiometric slabs in vacuum, at 0 K, with the film strained to the substrate. Indices are on the axes of each space group's standard setting. Each crystal was relaxed beforehand in r²SCAN+rVV10 in VASP. The learned potential PET-MAD ranked its faces and endings, and with D3 chose the arrangement, and but for magnetic metals and some other magnets set the film's thinning and inner displacements and each slab's far face, which DFT holds as they are. r²SCAN+rVV10 in our DFT code (PAW, 480 eV, dipole correction) relaxed up to 6 Å on each side of the interface, and the same atoms of each slab alone, for up to three pairs of endings. The values are those of the pair with the highest work of separation less the cost of its two cuts, which is the potential's less what the bare slabs gain in DFT. Band edges are those of the unstrained bulk crystals in HSE06, plus any spin–orbit shift from r²SCAN in VASP, lined up by the atoms' potentials in each slab's middle, and followed to the interface along any field there.", "check_against_measurements": {"summary": "The barriers were compared with published measurements on 249 pairs, whatever face was measured and with a pair's two barriers related by its measured gap, and were 0.45 eV off for electrons and 0.53 for holes (root mean square), with the largest misses on wide gaps. Their differences between two substrates under one metal beat predicting none, though for electrons only narrowly without the gaps of over 5 eV, but those between two metals on one substrate didn't: they were 0.44 eV off against 0.38, though 70% of those measured at 0.2 eV or more had the right sign. The works were compared with those of 62 pairs, mostly from liquid drops on ceramics or glass and then raised by 28% (the median by which the solid metals' calculated surface energies exceed their liquids' measured surface tensions), and were 0.76 J/m² too high on average, most of all on nitrides, SiC and diamond, and their differences were worse than predicting none (1.04 against 0.54 J/m²). The dipole is unchecked. Where two metals' barriers were calculated to differ by 0.65 eV or more, the measured difference was typically a third of that, so a ranking of metals is the calculation's, and may not hold in real contacts. The 25 electron barriers that were calculated at 0.6 eV or less, with 1.5 eV or more for holes, were 0.5 eV too low on average. About a fifth of the library was added after this comparison: most of its magnets, ordered alloys and semimetals, every crystal of over 24 atoms, and those with Pr, Nd or a noble gas. Eleven electron barriers with those metals, seven of them Cr's, were then 0.77 eV off, or 0.43 without Cr on BN, which was 2.2 eV too low. Three more were stopped unfinished.", "properties": {"electron barrier": {"bar": "missed, with an error in a change of substrate of 0.63 eV, against a bar of 0.40 and 1.31 for predicting no change", "least_change_taken_as_resolved": "0.65 eV"}, "hole barrier": {"bar": "missed, with an error in a change of substrate of 0.80 eV, against a bar of 0.40 and 1.71 for predicting no change", "least_change_taken_as_resolved": "0.8 eV"}}, "failed": {"a barrier's change between two metals on one substrate": "an error of 0.44 eV, against a bar of 0.40 and 0.38 for predicting no change", "work of separation": "an error in a change of 1.04 J/m², against a bar of 0.45 and 0.54 for predicting no change"}}, "known_limit": "Against measurements of liquid metals on crystals with a gap, this method's works of separation did worse than predicting no change. They are those of ideal, clean faces, and can be many times the measured ones, above all on diamond, SiC and nitrides. Our DFT code often warns that a k-mesh, which is shifted off Γ, lacks the crystal's symmetry. For 107 bulk crystals with that warning, the HSE06 gaps were within 0.1 eV of VASP's. Its effect on the slabs is untested.", "warnings": ["Nothing tests how far the two crystals would react in time, or whether this interface could be grown. Other faces, endings or oxygen contents can give very different values."], "caution": "Some of these results are doubtful; see the notes after them.", "substrate": {"formula": "TeO3", "space_group": "R-3c", "lattice_lengths_A": [4.883, 4.883, 13.041], "face": "(12-32)", "cells_in_the_ending": 1, "outer_planes_before_relaxing": "O, O at 0.6 Å, Te₂O at 1.1 Å, O₂ at 1.5 Å (the cut goes through a plane of O₂, and leaves it partly filled, with O)", "on_the_relaxed_bare_face": "each element's outermost atom lies at a depth of 0.0 Å for O and 1.6 Å for Te", "hse06_gap_eV": 3.15, "r2scan_rvv10_gap_without_spin_orbit_coupling_eV": 2.13, "spin_orbit_coupling_included": true, "bare_ionisation_energy_eV": 10.0, "bare_electron_affinity_eV": 6.86}, "film": {"formula": "YSb", "space_group": "Fm-3m", "lattice_lengths_A": [6.192, 6.192, 6.192], "face": "(100)", "cells_in_the_ending": 1, "outer_planes_before_relaxing": "YSb, YSb at 3.1 Å", "on_the_relaxed_bare_face": "each element's outermost atom lies at a depth of 0.0 Å for Sb and 0.2 Å for Y", "note": "The lattice lengths are the unstrained crystal's, and the bare levels the strained film's.", "bare_work_function_eV": 4.06}, "fit": "6 cells of YSb(100) on 2 of TeO₃(12-32), with [01-1] along [3-2-1-1], in 115.6 Å² and 240 atoms; the film is strained by +2.9% and −2.3% in the plane and +0.2% along its normal", "values": {"electron_barrier_eV": -0.16, "hole_barrier_eV": 3.3, "work_of_separation_J_per_m2": 2.9, "shortest_distance_across_A": 2.05, "interface_dipole_eV": -2.64}, "standard_errors": {"electron_barrier_eV": 0.2, "hole_barrier_eV": 0.2, "interface_dipole_eV": 0.2}, "definitions": {"electron_barrier_eV": "The substrate's conduction edge less the Fermi level.", "hole_barrier_eV": "The Fermi level less the substrate's valence edge.", "work_of_separation_J_per_m2": "The energy to part the interface into two relaxed slabs, with the film still strained.", "shortest_distance_across_A": "The shortest distance between an atom of the substrate and one of the film.", "interface_dipole_eV": "How far joining raises the film's levels against the substrate's, from where a common vacuum level puts them.", "standard_errors": "Rough allowances for tied endings, a field in a slab, charge in r²SCAN's bands or a semimetal's gap on the k-mesh. They aren't statistical, and leave out the method's own error."}, "search": ["the learned potential PET-MAD, with D3's dispersion, relaxed 32 placings, and has a work of separation of 2.85 J/m² for this one", "TeO₃ ends, before relaxing and in one cell of its face, in O, O at 0.6 Å, Te₂O at 1.1 Å, O₂ at 1.5 Å (the cut goes through a plane of O₂, and leaves it partly filled, with O)", "YSb ends, before relaxing and in one cell of its face, in YSb, YSb at 3.1 Å"], "other_endings": [], "bonding": "shortest distance across 2.05 Å (Y–O, the film's atom first); contacts within 1.17 times their covalent radii and 0.7 Å of both atoms' shortest: Y–O 10.4 per nm² at 2.05–2.31 Å, Sb–O 0.9 per nm² at 2.10 Å", "structure": {"cell_A": [[2.928, 8.122, 0.0], [-11.311, 8.122, 0.0], [0.0, 0.0, 44.8]], "symbols": "O O O Te Te O O O O O O Te Te O O O O O O Te Te O O O O O O Te Te O O O O O O Te Te O O O O O O Te Te O O O O O O Te Te O O O O O O Te Te O O O O O O Te Te O O O O O O Te Te O O O O O O Te Te O O O O O O Te Te O O O O O O Te Te O O O O O O Te Te O O O O O O Te Te O O O O O O Te Te O O O O O O Te Te O O O O O O Te Te O O O O O O Te Te O O O O O O Te Te O O O O O O Te Te O O O O O O Te Te O O O O O O Te Te O O O O O O Te Te O O O Y Sb Y Sb Y Sb Y Sb Y Sb Y Sb Y Sb Y Sb Y Sb Y Sb Y Sb Y Sb Y Sb Y Sb Y Sb Y Sb Y Sb Y Sb Y Sb Y Sb Y Sb Y Sb Y Sb Y Sb", "substrate_atoms": 192, "positions_from_the_learned_potential_A": [[-3.46, 5.2, 6.83], [1.01, 5.15, 7.72], [1.25, 9.25, 8.27], [-0.93, 5.37, 8.41], [-4.34, 5.39, 8.4], [0.07, 9.86, 8.63], [-0.6, 7.26, 8.54], [-2.67, 5.7, 9.33], [-2.86, 8.6, 9.14], [2.08, 6.93, 9.28], [-4.74, 3.97, 9.65], [-0.48, 0.58, 9.94], [-1.03, 8.6, 9.92], [-0.22, 5.05, 10.17], [-0.09, 2.45, 10.2], [0.72, 8.66, 10.78], [-2.4, 3.45, 10.83], [-1.65, 9.96, 11.13], [-1.46, 7.29, 11.24], [-4.19, 3.69, 11.5], [-0.64, 3.73, 11.53], [-3.99, 8.21, 11.67], [-3.86, 5.56, 11.77], [1.15, 3.9, 12.18], [0.93, 6.63, 12.39], [-1.26, 5.06, 12.74], [-1.0, 2.36, 12.82], [-0.84, 6.91, 13.06], [-4.41, 6.91, 13.05], [-3.62, 3.3, 13.29], [-0.48, 8.76, 13.41], [-2.62, 7.12, 13.72], [-2.83, 9.9, 13.97], [2.14, 8.27, 14.28], [-4.77, 5.6, 14.4], [-0.42, 1.99, 14.62], [-1.05, 10.11, 14.62], [-0.27, 6.5, 14.84], [-0.06, 3.83, 14.96], [-2.2, 2.2, 15.28], [-2.41, 4.98, 15.52], [-4.56, 3.34, 15.83], [-1.42, 8.8, 15.96], [-4.19, 5.19, 16.17], [-0.63, 5.19, 16.17], [0.15, 1.57, 16.39], [-3.83, 7.03, 16.51], [1.15, 5.39, 16.83], [0.94, 8.18, 17.07], [-1.21, 6.54, 17.39], [-1.0, 3.87, 17.51], [-0.84, 8.38, 17.73], [-0.21, 0.26, 17.73], [-3.62, 4.77, 17.94], [-0.48, 10.22, 18.07], [-2.62, 8.59, 18.38], [-2.83, 11.37, 18.62], [-0.79, 1.62, 18.94], [2.35, 7.07, 19.06], [-0.42, 3.46, 19.28], [-3.98, 3.46, 19.28], [-0.27, 7.97, 19.5], [-0.06, 5.3, 19.62], [-2.2, 3.66, 19.93], [-2.41, 6.45, 20.18], [-4.56, 4.81, 20.49], [-1.49, 10.23, 20.6], [-4.2, 6.65, 20.83], [-0.62, 6.64, 20.84], [0.17, 3.12, 21.11], [-3.79, 8.51, 21.2], [1.15, 6.87, 21.56], [-1.98, 1.49, 21.69], [-1.21, 7.99, 22.11], [-1.01, 5.33, 22.25], [-0.84, 9.85, 22.34], [-0.22, 1.76, 22.37], [-3.61, 6.27, 22.65], [-3.3, 3.58, 22.61], [-2.61, 10.06, 23.11], [1.37, 4.74, 23.43], [-0.75, 3.02, 23.73], [2.27, 8.51, 23.72], [-0.42, 4.92, 24.04], [-3.95, 4.84, 23.88], [-0.23, 9.5, 24.16], [-0.07, 6.8, 24.5], [-2.21, 5.09, 24.72], [-2.58, 7.82, 24.63], [-4.52, 6.14, 25.23], [-4.29, 3.58, 25.25], [-4.21, 8.27, 25.5], [-0.84, 8.25, 25.45], [-0.02, 4.46, 25.84], [1.09, 8.36, 26.37], [-3.49, 9.9, 26.3], [-7.65, 13.32, 6.83], [-6.11, 5.15, 7.72], [-5.87, 9.25, 8.27], [-5.12, 13.49, 8.41], [-8.53, 13.51, 8.4], [-7.05, 9.86, 8.63], [-7.72, 7.26, 8.54], [-6.86, 13.82, 9.33], [-9.98, 8.6, 9.14], [-5.04, 6.93, 9.28], [-8.93, 12.09, 9.65], [-4.67, 8.7, 9.94], [-8.15, 8.6, 9.92], [-4.41, 13.17, 10.17], [-4.29, 10.57, 10.2], [-6.4, 8.66, 10.78], [-6.6, 11.57, 10.83], [-8.77, 9.96, 11.13], [-8.58, 7.29, 11.24], [-8.38, 11.81, 11.5], [-4.83, 11.85, 11.53], [-11.11, 8.21, 11.67], [-8.05, 13.69, 11.77], [-3.04, 12.03, 12.18], [-6.19, 6.63, 12.39], [-5.46, 13.18, 12.74], [-5.19, 10.49, 12.82], [-7.96, 6.91, 13.06], [-8.6, 15.03, 13.05], [-7.81, 11.42, 13.29], [-7.6, 8.76, 13.41], [-9.74, 7.12, 13.72], [-9.95, 9.9, 13.97], [-4.98, 8.27, 14.28], [-8.96, 13.72, 14.4], [-4.61, 10.11, 14.62], [-8.17, 10.11, 14.62], [-7.39, 6.5, 14.84], [-4.25, 11.95, 14.96], [-6.39, 10.32, 15.28], [-6.6, 13.1, 15.52], [-8.75, 11.47, 15.83], [-8.54, 8.8, 15.96], [-8.38, 13.31, 16.17], [-4.82, 13.31, 16.17], [-4.04, 9.7, 16.39], [-8.02, 15.15, 16.51], [-5.97, 5.39, 16.83], [-6.18, 8.18, 17.07], [-8.33, 6.54, 17.39], [-5.19, 11.99, 17.51], [-7.96, 8.38, 17.73], [-4.4, 8.38, 17.73], [-7.81, 12.89, 17.94], [-7.6, 10.22, 18.07], [-9.74, 8.59, 18.38], [-9.95, 11.37, 18.62], [-4.98, 9.74, 18.94], [-4.77, 7.07, 19.06], [-4.61, 11.58, 19.28], [-8.17, 11.58, 19.28], [-7.39, 7.97, 19.5], [-7.18, 5.3, 19.62], [-6.39, 11.79, 19.93], [-6.6, 14.57, 20.18], [-8.75, 12.93, 20.49], [-8.58, 10.26, 20.64], [-8.38, 14.77, 20.86], [-7.75, 6.66, 20.84], [-4.03, 11.23, 21.1], [-10.9, 8.5, 21.22], [-5.97, 6.88, 21.54], [-6.18, 9.69, 21.72], [-8.31, 8.01, 22.13], [-5.25, 13.46, 22.22], [-7.97, 9.89, 22.39], [-4.39, 9.87, 22.38], [-7.8, 14.36, 22.71], [-7.56, 11.72, 22.8], [-9.75, 10.07, 23.14], [-5.76, 4.67, 23.24], [-4.95, 11.17, 23.76], [-4.88, 8.61, 23.76], [-4.57, 13.03, 23.95], [-8.14, 13.04, 24.09], [-7.37, 9.56, 24.28], [-6.96, 6.79, 24.19], [-6.3, 13.26, 24.77], [-9.48, 7.77, 24.72], [-8.68, 14.44, 25.4], [-8.36, 11.85, 25.54], [-0.03, 0.09, 25.48], [-7.76, 8.06, 25.32], [-4.07, 12.86, 25.91], [-6.16, 10.1, 27.92], [-9.28, 9.34, 27.92], [1.83, 5.79, 37.72], [-8.08, 11.2, 37.97], [-8.08, 11.2, 34.81], [1.83, 5.78, 34.73], [1.82, 5.72, 31.68], [-8.01, 11.18, 31.65], [-8.0, 11.1, 27.47], [-9.25, 13.75, 28.68], [0.37, 1.72, 37.72], [-9.55, 7.14, 37.97], [-9.54, 7.14, 34.81], [0.37, 1.72, 34.73], [0.44, 1.75, 31.78], [-9.52, 7.14, 31.77], [-9.66, 7.42, 28.76], [0.16, 1.98, 28.79], [-3.89, 3.08, 37.72], [0.43, 8.49, 37.97], [0.44, 8.49, 34.81], [-3.89, 3.08, 34.73], [-3.81, 3.02, 31.64], [0.5, 8.44, 31.75], [0.58, 8.25, 28.49], [-3.51, 2.92, 28.69], [-2.43, 7.14, 37.72], [-1.03, 4.43, 37.97], [-1.02, 4.43, 34.81], [-2.42, 7.14, 34.73], [-2.35, 7.12, 31.55], [-1.0, 4.41, 31.69], [-0.82, 4.62, 27.69], [-2.48, 7.11, 28.47], [-5.22, 12.55, 37.72], [-3.82, 9.85, 37.97], [-3.82, 9.84, 34.81], [-5.22, 12.55, 34.73], [-5.21, 12.54, 31.7], [-3.84, 9.84, 31.62], [-4.17, 9.96, 28.3], [-5.11, 13.05, 27.79], [-6.69, 8.49, 37.72], [-5.29, 5.79, 37.97], [-5.28, 5.78, 34.81], [-6.68, 8.49, 34.73], [-6.67, 8.51, 31.72], [-5.27, 5.74, 31.63], [-4.96, 4.74, 26.81], [-6.29, 6.82, 29.1]], "relaxed_positions_A": [[-3.46, 5.2, 6.83], [1.01, 5.15, 7.72], [1.25, 9.25, 8.27], [-0.93, 5.37, 8.41], [-4.34, 5.39, 8.4], [0.07, 9.86, 8.63], [-0.6, 7.26, 8.54], [-2.67, 5.7, 9.33], [-2.86, 8.6, 9.14], [2.08, 6.93, 9.28], [-4.74, 3.97, 9.65], [-0.48, 0.58, 9.94], [-1.03, 8.6, 9.92], [-0.22, 5.05, 10.17], [-0.09, 2.45, 10.2], [0.72, 8.66, 10.78], [-2.4, 3.45, 10.83], [-1.65, 9.96, 11.13], [-1.46, 7.29, 11.24], [-4.19, 3.69, 11.5], [-0.64, 3.73, 11.53], [-3.99, 8.21, 11.67], [-3.86, 5.56, 11.77], [1.15, 3.9, 12.18], [0.93, 6.63, 12.39], [-1.26, 5.06, 12.74], [-1.0, 2.36, 12.82], [-0.84, 6.91, 13.06], [-4.41, 6.91, 13.05], [-3.62, 3.3, 13.29], [-0.48, 8.76, 13.41], [-2.62, 7.12, 13.72], [-2.83, 9.9, 13.97], [2.14, 8.27, 14.28], [-4.77, 5.6, 14.4], [-0.42, 1.99, 14.62], [-1.05, 10.11, 14.62], [-0.27, 6.5, 14.84], [-0.06, 3.83, 14.96], [-2.2, 2.2, 15.28], [-2.41, 4.98, 15.52], [-4.56, 3.34, 15.83], [-1.42, 8.8, 15.96], [-4.19, 5.19, 16.17], [-0.63, 5.19, 16.17], [0.15, 1.57, 16.39], [-3.83, 7.03, 16.51], [1.15, 5.39, 16.83], [0.94, 8.18, 17.07], [-1.21, 6.54, 17.39], [-1.0, 3.87, 17.51], [-0.84, 8.38, 17.73], [-0.21, 0.26, 17.73], [-3.62, 4.77, 17.94], [-0.48, 10.22, 18.07], [-2.62, 8.59, 18.38], [-2.83, 11.37, 18.62], [-0.79, 1.62, 18.94], [2.35, 7.07, 19.06], [-0.42, 3.46, 19.28], [-3.98, 3.46, 19.28], [-0.27, 7.97, 19.5], [-0.06, 5.3, 19.62], [-2.2, 3.66, 19.93], [-2.41, 6.45, 20.18], [-4.56, 4.81, 20.49], [-1.47, 10.24, 20.58], [-4.19, 6.66, 20.84], [-0.63, 6.66, 20.84], [0.18, 3.09, 21.06], [-3.83, 8.49, 21.25], [1.15, 6.87, 21.51], [-1.99, 1.54, 21.62], [-1.17, 8.02, 22.08], [-0.97, 5.38, 22.24], [-0.83, 9.89, 22.32], [-0.24, 1.75, 22.32], [-3.61, 6.28, 22.64], [-3.33, 3.61, 22.6], [-2.58, 10.09, 23.07], [1.39, 4.77, 23.35], [-0.75, 3.05, 23.64], [2.24, 8.54, 23.65], [-0.38, 4.9, 24.01], [-3.96, 4.88, 23.91], [-0.16, 9.52, 24.07], [0.06, 6.78, 24.52], [-2.17, 5.16, 24.63], [-2.32, 7.97, 24.7], [-4.45, 6.19, 25.25], [-4.23, 3.56, 25.18], [-3.91, 8.08, 25.7], [-0.58, 8.29, 25.43], [0.03, 4.39, 25.76], [1.68, 8.61, 26.4], [-3.39, 9.99, 26.68], [-7.65, 13.32, 6.83], [-6.11, 5.15, 7.72], [-5.87, 9.25, 8.27], [-5.12, 13.49, 8.41], [-8.53, 13.51, 8.4], [-7.05, 9.86, 8.63], [-7.72, 7.26, 8.54], [-6.86, 13.82, 9.33], [-9.98, 8.6, 9.14], [-5.04, 6.93, 9.28], [-8.93, 12.09, 9.65], [-4.67, 8.7, 9.94], [-8.15, 8.6, 9.92], [-4.41, 13.17, 10.17], [-4.29, 10.57, 10.2], [-6.4, 8.66, 10.78], [-6.6, 11.57, 10.83], [-8.77, 9.96, 11.13], [-8.58, 7.29, 11.24], [-8.38, 11.81, 11.5], [-4.83, 11.85, 11.53], [-11.11, 8.21, 11.67], [-8.05, 13.69, 11.77], [-3.04, 12.03, 12.18], [-6.19, 6.63, 12.39], [-5.46, 13.18, 12.74], [-5.19, 10.49, 12.82], [-7.96, 6.91, 13.06], [-8.6, 15.03, 13.05], [-7.81, 11.42, 13.29], [-7.6, 8.76, 13.41], [-9.74, 7.12, 13.72], [-9.95, 9.9, 13.97], [-4.98, 8.27, 14.28], [-8.96, 13.72, 14.4], [-4.61, 10.11, 14.62], [-8.17, 10.11, 14.62], [-7.39, 6.5, 14.84], [-4.25, 11.95, 14.96], [-6.39, 10.32, 15.28], [-6.6, 13.1, 15.52], [-8.75, 11.47, 15.83], [-8.54, 8.8, 15.96], [-8.38, 13.31, 16.17], [-4.82, 13.31, 16.17], [-4.04, 9.7, 16.39], [-8.02, 15.15, 16.51], [-5.97, 5.39, 16.83], [-6.18, 8.18, 17.07], [-8.33, 6.54, 17.39], [-5.19, 11.99, 17.51], [-7.96, 8.38, 17.73], [-4.4, 8.38, 17.73], [-7.81, 12.89, 17.94], [-7.6, 10.22, 18.07], [-9.74, 8.59, 18.38], [-9.95, 11.37, 18.62], [-4.98, 9.74, 18.94], [-4.77, 7.07, 19.06], [-4.61, 11.58, 19.28], [-8.17, 11.58, 19.28], [-7.39, 7.97, 19.5], [-7.18, 5.3, 19.62], [-6.39, 11.79, 19.93], [-6.6, 14.57, 20.18], [-8.75, 12.93, 20.49], [-8.52, 10.28, 20.67], [-8.38, 14.77, 20.84], [-7.76, 6.65, 20.83], [-4.07, 11.15, 21.09], [-10.93, 8.51, 21.16], [-5.98, 6.88, 21.49], [-6.19, 9.58, 21.9], [-8.39, 8.03, 22.02], [-5.21, 13.42, 22.13], [-7.99, 9.84, 22.46], [-4.39, 9.86, 22.47], [-7.81, 14.36, 22.65], [-7.58, 11.66, 22.81], [-9.8, 9.99, 23.12], [-5.73, 4.75, 23.18], [-4.91, 11.22, 23.72], [-4.74, 8.69, 24.01], [-4.56, 13.1, 23.9], [-8.13, 13.03, 24.03], [-7.67, 9.43, 24.41], [-7.29, 6.87, 23.99], [-6.34, 13.29, 24.62], [-8.61, 7.53, 26.45], [-8.56, 14.53, 25.24], [-8.45, 11.9, 25.46], [0.23, 0.13, 25.28], [-7.07, 7.98, 25.5], [-4.02, 12.98, 25.67], [-6.47, 9.62, 27.36], [-9.36, 9.62, 28.09], [1.84, 5.44, 37.75], [-8.08, 10.85, 38.0], [-8.07, 10.85, 34.84], [1.84, 5.44, 34.76], [1.91, 5.41, 31.61], [-8.05, 10.8, 31.6], [-7.95, 11.16, 27.35], [-9.03, 13.92, 28.59], [0.37, 1.38, 37.75], [-9.54, 6.79, 38.0], [-9.53, 6.79, 34.84], [0.38, 1.38, 34.76], [0.44, 1.32, 31.88], [-9.47, 6.81, 31.73], [-9.25, 7.49, 28.54], [0.3, 2.35, 29.08], [-3.89, 2.73, 37.75], [0.44, 8.15, 38.0], [0.45, 8.14, 34.84], [-3.88, 2.73, 34.76], [-3.84, 2.65, 31.66], [0.51, 8.12, 31.73], [0.85, 8.4, 28.54], [-3.01, 3.16, 28.82], [-2.42, 6.79, 37.75], [-1.02, 4.08, 38.0], [-1.02, 4.08, 34.84], [-2.42, 6.79, 34.76], [-2.33, 6.81, 31.49], [-0.96, 4.05, 31.59], [-0.6, 4.83, 27.66], [-2.13, 7.34, 28.38], [-5.22, 12.21, 37.75], [-3.82, 9.5, 38.0], [-3.81, 9.5, 34.84], [-5.21, 12.2, 34.76], [-5.22, 12.19, 31.7], [-3.84, 9.48, 31.61], [-4.66, 9.57, 28.39], [-5.24, 12.6, 28.69], [-6.68, 8.15, 37.75], [-5.28, 5.44, 38.0], [-5.27, 5.44, 34.84], [-6.68, 8.14, 34.76], [-6.68, 8.14, 31.79], [-5.18, 5.42, 31.66], [-5.49, 3.86, 26.8], [-6.05, 6.32, 29.1]], "largest_force_eV_per_A": 0.151}, "notes_on_the_results": {"warnings": ["Alone, the slab of TeO₃ has states deep in its gap, as a face that isn't fully reconstructed does. Its bare levels, the dipole and the work may therefore be far from a real surface's, and so may the line-up where the crystals hardly bond.", "The Fermi level has reached r²SCAN's own conduction band, whose carriers hold it back, so the barriers are less sure. The edges are read just behind the relaxed atoms.", "A negative barrier's size isn't reliable, since the edges were corrected after the charge had settled, and the k-mesh misses the band's extremum. It means that there is little or no barrier, and that the other is about the gap.", "YSb has few states at its Fermi level, which its faces, strain or doping can therefore move, and it's calculated without spin–orbit coupling.", "The joined cell has rearranged, moving an atom of O in TeO₃ by 2.2 Å and an atom of Y in YSb by 2.4 Å, and another search could end elsewhere.", "The crystals have begun to react or mix, and the values include that. These atoms have lost at least half of their shortest bonds to their own crystal, and are bonded to the other: 3 O of TeO₃ (from Te to Y) and 1 O of TeO₃ (from Te to Sb)."]}, "run_times": ["structure search with the learned potential PET-MAD and D3 (240 atoms): 1,270 s on 16 vCPUs (AMD EPYC).", "r²SCAN+rVV10 potentials and edges of a bulk crystal in our DFT code (8 atoms): 7 s on 16 vCPUs (Intel Xeon).", "HSE06 band edges of a bulk crystal in our DFT code (8 atoms): 11 s on 16 vCPUs (AMD EPYC).", "r²SCAN+rVV10 relaxation of a slab in our DFT code, 4 runs (48 to 240 atoms): 58 to 2,166 s each on 16 vCPUs (AMD EPYC, Intel Xeon).", "r²SCAN+rVV10 single point of a slab in our DFT code, 2 runs (192 to 240 atoms): 228 to 774 s each on 60 vCPUs (AMD EPYC, Intel Xeon).", "r²SCAN+rVV10 single point of a slab in our DFT code (48 atoms): 110 s on 16 vCPUs (AMD EPYC)."]}